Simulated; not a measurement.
{"series": "Adsorption of trimethylsilyl compounds, Me3SiX, on bare GaN(10-10)", "what_changes": "the group X", "about": "These values are gathered from the members' own records, and the series may have further members that aren't given here. A pair of members is compared in the methods that have both. The methods disagree on it if two put it in opposite orders, each by more than any stated margin, and it's otherwise too close to tell if one is within that margin. Signs are counted likewise. A percentage is null where the mean size is within the margin. Agreement between methods doesn't show that they're right.", "quantities": [{"quantity": "adsorption energy, in eV", "methods_and_checks": ["Plane-wave PAW DFT, with one adsorbate in a periodic slab's cell. A learned potential proposed the poses, r²SCAN+rVV10 relaxed the best, and the other functionals took its lowest structure, which they relaxed again on metals and left as it was elsewhere, so another form may be lower in them. Each value is for the lowest structure found in which the adsorbate stays whole, counted from the clean slab and the free adsorbate, and is negative for binding. A member that reacted in every start, or in effect in its lowest structure, is missing. Reactions weren't searched for and no barrier was calculated, so a member with no remark on a lower product may be only metastable too. Members can also differ in their cell, as each one's coverage shows, and unlike surfaces in their slab's thickness and in how fully they're ended."], "members": [{"member": "SiHMe3", "note": "1.0 per nm²; H partly bonded to the surface's Ga at 1.83 Å; the search also met a lower product of a reaction, at -2.74 eV in r²SCAN+rVV10; its class is unchecked against measurements", "r²SCAN+rVV10": -0.93, "rev-vdW-DF2": -0.79, "RPBE-D3": -0.8, "HSE06-D3": -1.05, "ωB97M-V": -0.92}, {"member": "SiMe4", "note": "1.0 per nm²; no bond to the surface; its class is unchecked against measurements", "r²SCAN+rVV10": -0.78, "rev-vdW-DF2": -0.61, "RPBE-D3": -0.63, "HSE06-D3": -0.92, "ωB97M-V": -0.83}, {"member": "SiMe3Cl", "note": "1.0 per nm²; Cl bonded to the surface's Ga at 2.52 Å; the search also met a lower product of a reaction, at -2.75 eV in r²SCAN+rVV10; its class is unchecked against measurements", "r²SCAN+rVV10": -0.91, "rev-vdW-DF2": -0.79, "RPBE-D3": -0.8, "HSE06-D3": -1.04, "ωB97M-V": -0.96}, {"member": "SiMe3(NMe2)", "note": "1.0 per nm²; N bonded to the surface's Ga at 2.11 Å; the search also met a lower product of a reaction, at -3.62 eV in r²SCAN+rVV10; its class is unchecked against measurements", "r²SCAN+rVV10": -1.74, "rev-vdW-DF2": -1.51, "RPBE-D3": -1.54, "HSE06-D3": -1.85, "ωB97M-V": -1.85}, {"member": "SiMe3(NHSiMe3)", "note": "0.6 per nm²; N bonded to the surface's Ga at 2.16 Å, hydrogen-bonded; the search also met a lower product of a reaction, at -3.53 eV in r²SCAN+rVV10; its class is unchecked against measurements", "r²SCAN+rVV10": -1.65, "rev-vdW-DF2": -1.34, "RPBE-D3": -1.34, "HSE06-D3": -1.91, "ωB97M-V": -1.76}], "agreement": {"margin": 0.05, "all methods": {"on_each_member's_sign": {"agree": 5, "disagree": 0}, "on_each_pair's_order": {"agree": 8, "disagree": 1, "too_close_to_tell": 1}}, "rev-vdW-DF2 against r²SCAN+rVV10": {"on_each_member's_sign": {"agree": 5, "disagree": 0}, "on_each_pair's_order": {"agree": 9, "disagree": 0, "too_close_to_tell": 1}, "mean_difference": 0.194, "mean_absolute_difference_as_percent_of_the_mean_size": 16.1, "mean_absolute_difference_in_changes_between_members_as_percent_of_their_mean_size": 17.7}, "RPBE-D3 against r²SCAN+rVV10": {"on_each_member's_sign": {"agree": 5, "disagree": 0}, "on_each_pair's_order": {"agree": 9, "disagree": 0, "too_close_to_tell": 1}, "mean_difference": 0.18, "mean_absolute_difference_as_percent_of_the_mean_size": 15.0, "mean_absolute_difference_in_changes_between_members_as_percent_of_their_mean_size": 17.7}, "HSE06-D3 against r²SCAN+rVV10": {"on_each_member's_sign": {"agree": 5, "disagree": 0}, "on_each_pair's_order": {"agree": 8, "disagree": 1, "too_close_to_tell": 1}, "mean_difference": -0.152, "mean_absolute_difference_as_percent_of_the_mean_size": 12.6, "mean_absolute_difference_in_changes_between_members_as_percent_of_their_mean_size": 12.0}, "ωB97M-V against r²SCAN+rVV10": {"on_each_member's_sign": {"agree": 5, "disagree": 0}, "on_each_pair's_order": {"agree": 9, "disagree": 0, "too_close_to_tell": 1}, "mean_difference": -0.062, "mean_absolute_difference_as_percent_of_the_mean_size": 5.5, "mean_absolute_difference_in_changes_between_members_as_percent_of_their_mean_size": 11.3}}}]}